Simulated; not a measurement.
{"property": "local vibrational modes of a defect", "host": "monoclinic HfO₂", "formula": "HfO2", "defect": "Zr on a site of Hf paired with an interstitial N", "symbol": "Zr_Hf–N_i", "charge": "+3", "space_group_of_the_host": "P2_1/c", "series": ["Local modes of an interstitial N paired with another defect, in monoclinic HfO₂", "Local modes of Zr_Hf–N_i in monoclinic HfO₂, by charge", "Local modes of Zr_Hf–N_i(+3) across hosts"], "method": "Every value is calculated by DFT, and not measured, in the plane-wave PAW program VASP 6.6.1, and is in the meta-GGA r²SCAN unless it's under another method's name. The cell has 144 sites, on the lattice of r²SCAN in our DFT code, with one mean-value k-point, a cutoff of 500 eV and the PAW files Hf_sv_GW, N_GW_new, O_GW_new and Zr_sv_GW. Its charge has a uniform background, and its forces no correction for that. Each run began with a rough one in PBEsol, from neutral atoms, whose mismatch in charge can set off a BRMIX warning there. The form and spin that it starts from were the lowest at this charge in HSE06, in a search of many sites, shapes and spins in our DFT code, on an earlier build, in which this charge is stable for some Fermi levels. That leaves out states whose carrier spreads into the host's bands. Such a search misses a lower form in about 4% of cases. r²SCAN relaxed that start, and moved the light atom (N#1) by ±0.02 Å along three axes. The other force constants began as the perfect supercell's in r²SCAN, with guessed springs for new bonds. Those that a local mode needs were then calculated, by further moves along it, until at least 95% of it lay along calculated moves. That analysis is by our own code. To compare methods, r²SCAN, the screened hybrid HSE06 and the GGAs PBEsol and RPBE were each set to relax the defect in a cell of 96 sites with one k-point, and to move it there along the highest of those modes, up to three (only the highest of a degenerate set), allowing for a small change in their shape. All keep that one lattice. Each method's own would change its values. There is no dispersion term, spin–orbit coupling, temperature or zero-point expansion of the lattice.", "lab_check": "For modes of heavier atoms, r²SCAN passed a check against 45 measured lines in semiconductors, with none in an oxide. It found no mode for one. Its harmonic values of the rest were 2.0% off on average and 9% at worst, and its changes between defects in one host were 8% off, with the right sign in 269 of the 270 that were over 3%. HSE06 was about 2% off, and PBEsol and RPBE 3 to 4% too low. Over both H and heavier atoms, 45 isotope shifts were 4.6% off. Most of the measured lines were read in abstracts, reviews and tables, and no mode in a gap of the host's bands was among them.", "known_error": "Most defects' modes in such crystals differ by under 3% between this cell and a smaller one. But among those for which the smaller was given up, as here, they differed by up to 15%, and no cell larger than this one was tried. Harder PAW files at 950 eV changed 115 defects' modes by 0.5% on average and 7% at most. Moving every atom changed three defects' by at most 0.2%. A mode near a band's edge can count as local in one cell and not in another, and one can be missed if it's weakly localised, above all in a gap, or if it lies mostly on a displaced neighbour. Under 1,000 cm⁻¹ HSE06's values, which come from its forces, are now and then rough. ", "definitions": "A local mode here lies outside the perfect crystal's phonon bands (over 1% above their top, or in a gap and 2.5% clear of them), and has at least 30% of its kinetic energy on the light atoms and their neighbours. The defect's other atoms may have modes of their own, which are given apart, and only where they were calculated and lie over 2% above the bands. The point group is that of the atoms within about 3 Å of the defect, to 0.05 Å. Modes that it makes degenerate are given as one, at their mean, since the cell's shape and its k-points can split them, and can lower the point group too. Wavenumbers are harmonic unless they're called anharmonic, and are for each element's commonest isotope. Whether a mode shows in infrared absorption or Raman scattering isn't calculated. A light atom's force constants and own wavenumbers are with every other atom held, along its three principal axes, and aren't lines of a spectrum. Its quartiles are those of the wavenumbers among which its kinetic energy along that axis is shared once all atoms move. Inside the host's bands these are rough, since they rest mostly on the perfect crystal's force constants, and are no sharp lines. A small v is a vacancy.", "notes": ["In the search r²SCAN preferred a somewhat different structure, so in r²SCAN this one may be metastable.", "A smaller cell, of 96 sites, was tried first and given up. A light atom's bond came out 2.9% off the search's.", "HSE06 has no value for a mode that may mix strongly with others in that method, or that it found unstable."], "structure_in_r²SCAN": {"shape": "One Zr lies between the sites, with 6 O at 1.98 to 2.31 Å and 1 N at 2.36 Å. One N lies between the sites, with 3 O at 1.39 to 1.44 Å, 1 Zr at 2.36 Å and 2 Hf at 2.82 to 2.85 Å. A 7-fold site of Hf is empty, 1.38 Å from the Zr and 1.01 Å from the N. Those two atoms are 2.36 Å apart.", "point_group": "C1", "atoms_Å": {"N#1": "0.000 0.000 0.000", "O#2": "0.847 -0.424 1.021", "O#3": "-1.075 -0.941 0.108", "O#4": "-0.595 1.264 0.354", "Zr#5": "1.136 0.234 -2.058", "Hf#6": "-2.429 0.451 1.352", "Hf#7": "-0.122 -2.241 1.759", "O#8": "-3.506 1.982 1.986"}, "largest_force_left_eV/Å": 0.004}, "electrons_in_r²SCAN": {"net_spin_μB": 0, "least_gap_within_one_spin_at_the_k_point_eV": 4.46, "energies_of_other_net_spins_above_it_unrelaxed_with_96_sites_and_one_k_point_eV": {"2 μB": 4.61}}, "top_of_the_host's_phonon_bands_in_r²SCAN": "820 cm⁻¹, from the force constants of a perfect cell of 144 sites. Those lack the long-range field of the longest longitudinal optical waves, which may lie higher, or in a gap. Without that field a gap among the optical bands can also close, and a mode in it then isn't listed.", "local_modes": [{"r²SCAN_wavenumber_cm⁻¹": 1029, "degeneracy": 1, "lies": "25% above the host's phonon bands", "shares_of_its_kinetic_energy": {"N#1": 0.72, "O#2": 0.13, "O#4": 0.08, "O#3": 0.07}, "moves_for_a_longest_of_1": {"N#1": "-0.35 -0.12 0.93", "O#2": "-0.08 0.13 -0.37", "O#3": "0.19 0.13 -0.18", "O#4": "0.14 -0.17 -0.21"}, "changes_of_bonds_with_those_moves": {"N#1–O#2": -0.86, "N#1–O#3": -0.65, "N#1–O#4": -0.52, "N#1–Zr#5": 1.01, "N#1–Hf#6": -0.73, "N#1–Hf#7": -0.68}, "isotopes_in_r²SCAN": [{"change": "¹⁵N in place of ¹⁴N at N#1", "wavenumber_cm⁻¹": 1004, "shift_cm⁻¹": -24.7}], "by_method_with_96_sites_and_one_k_point_cm⁻¹": {"r²SCAN": 1029, "HSE06": 1078, "PBEsol": 1009, "RPBE": 998}, "methods'_range_as_%_of_their_mean": 7.8}, {"r²SCAN_wavenumber_cm⁻¹": 854, "degeneracy": 1, "lies": "4% above the host's phonon bands, but so near them that the longest longitudinal optical waves, which the cell lacks, may reach it", "shares_of_its_kinetic_energy": {"N#1": 0.45, "O#2": 0.2, "O#8": 0.07, "O#4": 0.05, "O#3": 0.03}, "moves_for_a_longest_of_1": {"N#1": "-0.93 -0.24 -0.26", "O#2": "0.52 0.12 0.33", "O#3": "0.18 -0.02 -0.15", "O#4": "0.23 0.20 0.09", "O#8": "-0.24 0.26 0.08"}, "changes_of_bonds_with_those_moves": {"N#1–O#2": 1.21, "N#1–O#3": -0.98, "N#1–Zr#5": 0.26, "N#1–Hf#6": -0.66}, "isotopes_in_r²SCAN": [{"change": "¹⁵N in place of ¹⁴N at N#1", "wavenumber_cm⁻¹": 842, "shift_cm⁻¹": -11.5}, {"change": "¹⁸O in place of ¹⁶O at O#2", "wavenumber_cm⁻¹": 845, "shift_cm⁻¹": -8.3}], "by_method_with_96_sites_and_one_k_point_cm⁻¹": {"r²SCAN": 856, "PBEsol": 844, "RPBE": 833}, "methods'_range_as_%_of_their_mean": 2.7}], "light_atoms_in_r²SCAN": [{"atom": "N#1", "neighbours_Å": {"O#2": 1.393, "O#3": 1.433, "O#4": 1.441, "Zr#5": 2.362, "Hf#6": 2.816, "Hf#7": 2.852}, "principal_axes": [{"axis": "-0.42 -0.12 0.90", "force_constant_eV/Å²": 42.9, "own_wavenumber_cm⁻¹": 912, "quartiles_cm⁻¹": [730, 1030, 1030]}, {"axis": "-0.88 -0.20 -0.44", "force_constant_eV/Å²": 26.0, "own_wavenumber_cm⁻¹": 711, "quartiles_cm⁻¹": [420, 800, 850]}, {"axis": "-0.23 0.97 0.02", "force_constant_eV/Å²": 21.6, "own_wavenumber_cm⁻¹": 647, "quartiles_cm⁻¹": [460, 700, 760]}]}], "bonds_by_method_with_96_sites_and_one_k_point_Å": {"mean from N#1 to O#2, O#3 and O#4": {"r²SCAN": 1.423, "HSE06": 1.4, "PBEsol": 1.423, "RPBE": 1.434}}, "host_crystal": {"primitive_cell_Å": ["5.1136 0.0000 -0.0068", "0.0000 5.1816 0.0000", "-0.8647 0.0000 5.2237"], "supercell_matrices": {"144 sites": [[-1, 2, -1], [1, 2, 1], [2, -1, -1]], "96 sites": [[0, 0, -2], [2, 0, 1], [-1, -2, 0]]}}, "run_times": ["r²SCAN relaxation, force constants and local modes, in VASP, in the small cell (97 atoms): 5,861 s on 16 vCPUs (AMD EPYC).", "r²SCAN relaxation, force constants and local modes, in VASP, in the main cell (145 atoms): 6,814 s on 32 vCPUs (AMD EPYC).", "r²SCAN relaxation and displacements, in VASP, in the small cell (97 atoms): 2,404 s on 16 vCPUs (AMD EPYC).", "HSE06 relaxation and displacements, in VASP, in the small cell (97 atoms): 8,276 s on 32 vCPUs (Intel Xeon).", "PBEsol relaxation and displacements, in VASP, in the small cell (97 atoms): 1,244 s on 16 vCPUs (AMD EPYC).", "RPBE relaxation and displacements, in VASP, in the small cell (97 atoms): 1,011 s on 16 vCPUs (AMD EPYC).", "r²SCAN single point at another spin, in VASP, in the small cell (97 atoms): 243 s on 32 vCPUs (Intel Xeon)."]}